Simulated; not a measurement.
{"material": "F-43m ZnS(110) on Ia-3 Y₂O₃(110)", "family": "junctions of semiconductors and insulators", "design": {"substrate": "Y2O3", "film": "ZnS", "fit": 1}, "method": "One abrupt interface between two stoichiometric slabs in vacuum, at 0 K, with the film strained to the substrate. Indices are on the axes of each space group's standard setting. Each crystal was relaxed beforehand in r²SCAN+rVV10 in VASP. The learned potential PET-MAD ranked its faces and endings, and with D3 chose the arrangement, and but for magnetic metals and some other magnets set the film's thinning and inner displacements and each slab's far face, which DFT holds as they are. r²SCAN+rVV10 in our DFT code (PAW, 480 eV, dipole correction) relaxed up to 6 Å on each side of the interface, and the same atoms of each slab alone, for up to three pairs of endings. The values are those of the pair with the highest work of separation less the cost of its two cuts, which is the potential's less what the bare slabs gain in DFT. Band edges are those of the unstrained bulk crystals in HSE06, plus any spin–orbit shift from r²SCAN in VASP, lined up by the atoms' potentials in each slab's middle, and followed to the interface along any field there.", "check_against_measurements": {"summary": "The valence offsets were compared with published measurements on 103 pairs, whatever face was measured, and the conduction offsets on 40, many of them derived from measured gaps. They were 0.91 and 0.93 eV off (root mean square). Half of the valence offsets were within 0.38 eV, but 19 missed by over 1 eV, and the worst by 3.9 eV. Sorted afterwards, those with a face that is said to be made neutral by a partly filled plane, or with a warning of a field, did no better than predicting no change, and those with a gap of over 6 eV were about 1.2 eV off. The work and the dipole are unchecked. About a fifth of the library was added after this comparison: most of its magnets, ordered alloys and semimetals, every crystal of over 24 atoms, and those with Pr, Nd or a noble gas.", "properties": {"valence offset": {"bar": "missed, with a mean error in a change of 0.92 eV, against a bar of 0.35 and 1.76 for predicting no change", "least_change_taken_as_resolved": "0.95 eV"}, "conduction offset": {"bar": "missed, with a mean error in a change of 0.70 eV, against a bar of 0.35 and 1.42 for predicting no change", "least_change_taken_as_resolved": "0.95 eV"}}}, "known_limit": "Our DFT code often warns that a k-mesh, which is shifted off Γ, lacks the crystal's symmetry. For 107 bulk crystals with that warning, the HSE06 gaps were within 0.1 eV of VASP's. Its effect on the slabs is untested.", "warnings": ["Only those faces of Y₂O₃ that have small cells were tried, so it may have one of lower energy.", "Nothing tests how far the two crystals would react in time, or whether this interface could be grown. Other faces, endings or oxygen contents can give very different values."], "substrate": {"formula": "Y2O3", "space_group": "Ia-3", "lattice_lengths_A": [10.585, 10.585, 10.585], "face": "(110)", "cells_in_the_ending": 1, "outer_planes_before_relaxing": "Y₃O₃, YO₃ at 0.4 Å, YO₃ at 1.9 Å, Y₃O₂ at 2.2 Å", "on_the_relaxed_bare_face": "each element's outermost atom lies at a depth of 0.0 Å for O and 0.1 Å for Y", "hse06_gap_eV": 5.68, "r2scan_rvv10_gap_without_spin_orbit_coupling_eV": 4.61, "spin_orbit_coupling_included": true, "bare_ionisation_energy_eV": 5.92, "bare_electron_affinity_eV": 0.25}, "film": {"formula": "ZnS", "space_group": "F-43m", "lattice_lengths_A": [5.37, 5.37, 5.37], "face": "(110)", "cells_in_the_ending": 1, "outer_planes_before_relaxing": "ZnS, ZnS at 1.9 Å", "on_the_relaxed_bare_face": "each element's outermost atom lies at a depth of 0.0 Å for S and 0.6 Å for Zn", "note": "The lattice lengths are the unstrained crystal's, and the bare levels the strained film's.", "hse06_gap_eV": 3.4, "r2scan_rvv10_gap_without_spin_orbit_coupling_eV": 2.7, "spin_orbit_coupling_included": true, "bare_ionisation_energy_eV": 6.78, "bare_electron_affinity_eV": 3.37}, "fit": "4 cells of ZnS(110) on 1 of Y₂O₃(110), with [1-1-1] along [1-1-1], in 79.2 Å² and 180 atoms; the film is strained by −1.5% and −1.5% in the plane and +1.2% along its normal", "values": {"valence_offset_eV": 1.67, "conduction_offset_eV": -0.61, "work_of_separation_J_per_m2": 1.45, "shortest_distance_across_A": 1.94, "interface_dipole_eV": 2.52, "alignment": "straddling (type I), with the lower conduction edge in ZnS and the higher valence edge in ZnS"}, "standard_errors": {}, "definitions": {"valence_offset_eV": "The film's valence edge less the substrate's.", "conduction_offset_eV": "The film's conduction edge less the substrate's.", "work_of_separation_J_per_m2": "The energy to part the interface into two relaxed slabs, with the film still strained.", "shortest_distance_across_A": "The shortest distance between an atom of the substrate and one of the film.", "interface_dipole_eV": "How far joining raises the film's levels against the substrate's, from where a common vacuum level puts them."}, "search": ["the learned potential PET-MAD, with D3's dispersion, relaxed 32 placings of 2 pairs of endings, and has a work of separation of 1.49 J/m² for this one", "Y₂O₃ ends, before relaxing and in one cell of its face, in Y₃O₃, YO₃ at 0.4 Å, YO₃ at 1.9 Å, Y₃O₂ at 2.2 Å", "ZnS ends, before relaxing and in one cell of its face, in ZnS, ZnS at 1.9 Å"], "other_endings": ["in the same DFT with Y₂O₃ ending in YO₃, Y₃O₂ at 0.4 Å, O at 0.6 Å, Y₃O₃ at 2.1 Å, which ranks 0.10 J/m² behind: valence offset +1.35 eV, conduction offset −0.92 eV, dipole +2.04 eV and work of separation 1.34 J/m², with a bare ionisation energy of 6.10 eV for Y₂O₃ and Zn–O nearest across (its joined cell's furthest atom, of Zn, moved 0.66 Å)"], "bonding": "shortest distance across 1.94 Å (Zn–O, the film's atom first); contacts within 1.17 times their covalent radii and 0.7 Å of both atoms' shortest: Zn–O 5.0 per nm² at 1.94–2.04 Å, S–Y 5.0 per nm² at 2.67–2.87 Å", "structure": {"cell_A": [[9.167, 0.0, 0.0], [-3.056, 8.643, 0.0], [0.0, 0.0, 50.4]], "symbols": "O Y O O Y Y O O Y O Y O O O Y Y O O O Y O Y O O Y Y O O Y O Y O O O Y Y O O O Y O Y O O Y Y O O Y O Y O O O Y Y O O O Y O Y O O Y Y O O Y O Y O O O Y Y O O O Y O Y O O Y Y O O Y O Y O O O Y Y O O O Y Zn S Zn S Zn S Zn S Zn S Zn S Zn S Zn S Zn S Zn S Zn S Zn S Zn S Zn S Zn S Zn S Zn S Zn S Zn S Zn S Zn S Zn S Zn S Zn S Zn S Zn S Zn S Zn S Zn S Zn S Zn S Zn S Zn S Zn S Zn S Zn S Zn S Zn S Zn S Zn S", "substrate_atoms": 100, "positions_from_the_learned_potential_A": [[0.86, 4.26, 6.96], [4.31, 0.22, 7.15], [3.83, 2.34, 7.03], [6.65, 5.92, 7.18], [1.54, 2.23, 7.33], [4.61, 6.53, 7.36], [2.45, 6.98, 7.22], [-0.66, 1.96, 7.53], [-1.24, 4.17, 7.51], [2.27, 0.02, 7.57], [1.72, 5.35, 8.67], [5.25, 7.83, 8.91], [5.25, 0.82, 8.97], [4.04, 5.23, 8.95], [4.41, 3.0, 9.06], [-1.72, 7.27, 8.98], [6.6, 3.38, 9.2], [2.09, 3.11, 9.25], [-0.47, 5.4, 9.21], [7.48, 1.26, 9.31], [-0.73, 8.54, 10.62], [4.38, 6.63, 10.74], [2.06, 6.44, 10.69], [-0.46, 2.31, 10.89], [-1.51, 4.33, 10.96], [4.58, 0.0, 10.97], [6.59, 6.34, 11.02], [4.05, 2.21, 11.19], [1.74, 2.03, 11.19], [6.85, 0.08, 11.28], [-1.33, 7.42, 12.58], [6.58, 3.24, 12.66], [4.05, 5.59, 12.67], [-0.47, 5.26, 12.74], [1.73, 5.68, 12.82], [7.84, 1.36, 12.82], [2.06, 3.47, 12.9], [0.86, 7.84, 12.98], [0.86, 0.81, 12.99], [4.38, 3.38, 13.07], [3.92, 8.64, 14.37], [7.44, 4.46, 14.45], [-2.33, 6.71, 14.46], [3.78, 1.84, 14.61], [4.58, 6.48, 14.69], [1.53, 2.16, 14.69], [-0.73, 2.48, 14.77], [2.33, 6.25, 14.93], [1.73, 8.5, 14.94], [5.25, 4.33, 15.01], [7.84, 0.94, 16.32], [2.19, 3.52, 16.4], [-0.86, 5.12, 16.41], [0.99, 0.85, 16.48], [-1.73, 7.28, 16.56], [4.38, 2.96, 16.56], [0.47, 7.7, 16.65], [5.12, 7.38, 16.72], [5.64, 1.08, 16.73], [1.33, 5.54, 16.81], [5.38, 4.23, 18.12], [1.33, 2.3, 18.19], [8.17, 2.12, 18.2], [2.58, 6.62, 18.35], [4.58, 0.0, 18.44], [-1.53, 4.32, 18.44], [3.53, 2.02, 18.52], [-2.06, 6.52, 18.67], [4.78, 6.34, 18.68], [0.73, 4.41, 18.76], [4.77, 3.1, 20.09], [0.46, 7.57, 20.16], [1.01, 1.26, 20.16], [5.62, 0.93, 20.27], [7.83, 1.34, 20.27], [1.72, 5.68, 20.3], [5.11, 7.78, 20.37], [6.99, 3.51, 20.44], [3.89, 5.14, 20.45], [-1.75, 7.71, 20.52], [0.84, 4.3, 21.9], [4.34, 0.13, 21.98], [3.74, 2.33, 21.95], [6.81, 6.19, 22.12], [1.51, 2.14, 22.21], [4.52, 6.46, 22.2], [2.28, 6.84, 22.26], [8.48, 1.76, 22.39], [-1.38, 4.18, 22.39], [-0.9, 8.6, 22.55], [1.71, 5.23, 23.79], [5.21, 7.7, 24.18], [5.13, 0.76, 24.11], [3.85, 4.99, 23.54], [4.37, 3.01, 24.02], [-1.77, 7.27, 23.99], [6.46, 3.1, 23.58], [2.04, 3.04, 24.26], [-0.59, 5.42, 24.3], [7.31, 1.17, 24.1], [1.44, 5.34, 42.86], [-0.71, 5.55, 43.44], [4.72, 6.74, 41.46], [2.41, 6.71, 41.34], [1.65, 5.64, 39.42], [2.4, 3.45, 39.48], [-1.4, 4.57, 37.53], [2.41, 6.71, 37.53], [1.66, 5.65, 35.61], [-0.65, 5.63, 35.61], [4.71, 6.73, 33.69], [2.41, 6.71, 33.69], [1.66, 5.65, 31.77], [2.41, 3.47, 31.77], [4.73, 6.75, 29.82], [2.42, 6.74, 29.88], [1.67, 5.65, 28.0], [2.44, 3.47, 27.91], [4.65, 6.72, 25.86], [2.37, 6.66, 26.06], [4.49, 3.18, 42.86], [2.34, 3.39, 43.44], [-1.39, 4.58, 41.46], [5.46, 4.55, 41.34], [4.71, 3.48, 39.42], [5.45, 1.29, 39.48], [1.66, 2.41, 37.53], [5.46, 4.55, 37.53], [4.71, 3.49, 35.61], [2.41, 3.47, 35.61], [-1.4, 4.57, 33.69], [5.46, 4.55, 33.69], [4.71, 3.49, 31.77], [5.46, 1.31, 31.77], [-1.39, 4.58, 29.83], [5.48, 4.57, 29.89], [4.76, 3.54, 27.96], [5.42, 1.3, 27.83], [-1.33, 4.59, 25.96], [5.54, 4.62, 26.11], [-1.62, 7.5, 42.86], [5.4, 7.71, 43.44], [4.72, 0.26, 41.46], [2.41, 0.23, 41.34], [-1.4, 7.8, 39.42], [-0.66, 5.61, 39.48], [4.71, 6.73, 37.53], [2.41, 0.23, 37.53], [-1.4, 7.81, 35.61], [5.46, 7.79, 35.61], [4.71, 0.25, 33.69], [2.41, 0.23, 33.69], [-1.4, 7.81, 31.77], [-0.65, 5.63, 31.77], [4.72, 0.27, 29.81], [2.41, 0.24, 29.87], [-1.43, 7.8, 27.99], [-0.62, 5.65, 27.94], [4.61, 0.12, 25.91], [2.33, 0.18, 26.04], [7.55, 1.02, 42.86], [5.4, 1.22, 43.44], [1.66, 2.42, 41.46], [-0.65, 2.39, 41.34], [7.76, 1.32, 39.42], [5.45, 7.77, 39.48], [4.71, 0.25, 37.53], [-0.65, 2.39, 37.53], [7.77, 1.33, 35.61], [5.46, 1.31, 35.61], [1.66, 2.41, 33.69], [-0.65, 2.39, 33.69], [7.77, 1.33, 31.77], [5.46, 7.79, 31.77], [1.67, 2.42, 29.83], [-0.65, 2.4, 29.88], [7.72, 1.3, 28.02], [5.43, 7.79, 27.87], [1.61, 2.36, 26.03], [-0.66, 2.39, 26.15]], "relaxed_positions_A": [[0.86, 4.26, 6.96], [4.31, 0.22, 7.15], [3.83, 2.34, 7.03], [6.65, 5.92, 7.18], [1.54, 2.23, 7.33], [4.61, 6.53, 7.36], [2.45, 6.98, 7.22], [-0.66, 1.96, 7.53], [-1.24, 4.17, 7.51], [2.27, 0.02, 7.57], [1.72, 5.35, 8.67], [5.25, 7.83, 8.91], [5.25, 0.82, 8.97], [4.04, 5.23, 8.95], [4.41, 3.0, 9.06], [-1.72, 7.27, 8.98], [6.6, 3.38, 9.2], [2.09, 3.11, 9.25], [-0.47, 5.4, 9.21], [7.48, 1.26, 9.31], [-0.73, 8.54, 10.62], [4.38, 6.63, 10.74], [2.06, 6.44, 10.69], [-0.46, 2.31, 10.89], [-1.51, 4.33, 10.96], [4.58, 0.0, 10.97], [6.59, 6.34, 11.02], [4.05, 2.21, 11.19], [1.74, 2.03, 11.19], [6.85, 0.08, 11.28], [-1.33, 7.42, 12.58], [6.58, 3.24, 12.66], [4.05, 5.59, 12.67], [-0.47, 5.26, 12.74], [1.73, 5.68, 12.82], [7.84, 1.36, 12.82], [2.06, 3.47, 12.9], [0.86, 7.84, 12.98], [0.86, 0.81, 12.99], [4.38, 3.38, 13.07], [3.92, 8.64, 14.37], [7.44, 4.46, 14.45], [-2.33, 6.71, 14.46], [3.78, 1.84, 14.61], [4.58, 6.48, 14.69], [1.53, 2.16, 14.69], [-0.73, 2.48, 14.77], [2.33, 6.25, 14.93], [1.73, 8.5, 14.94], [5.25, 4.33, 15.01], [7.84, 0.94, 16.32], [2.19, 3.52, 16.4], [-0.86, 5.12, 16.41], [0.99, 0.85, 16.48], [-1.73, 7.28, 16.56], [4.38, 2.96, 16.56], [0.47, 7.7, 16.65], [5.12, 7.38, 16.72], [5.64, 1.08, 16.73], [1.33, 5.54, 16.81], [5.38, 4.23, 18.12], [1.33, 2.3, 18.19], [8.17, 2.12, 18.2], [2.58, 6.62, 18.35], [4.58, 0.0, 18.44], [-1.53, 4.32, 18.44], [3.53, 2.02, 18.52], [-2.06, 6.52, 18.67], [4.78, 6.34, 18.68], [0.73, 4.41, 18.76], [4.77, 3.1, 20.1], [0.46, 7.57, 20.16], [1.01, 1.26, 20.15], [5.63, 0.93, 20.26], [7.83, 1.34, 20.28], [1.72, 5.68, 20.31], [5.11, 7.79, 20.36], [6.99, 3.52, 20.43], [3.9, 5.14, 20.44], [-1.75, 7.71, 20.53], [0.85, 4.3, 21.89], [4.34, 0.13, 21.98], [3.73, 2.33, 21.93], [6.81, 6.19, 22.11], [1.52, 2.14, 22.21], [4.52, 6.47, 22.19], [2.28, 6.84, 22.26], [8.48, 1.76, 22.39], [-1.38, 4.18, 22.39], [-0.91, 8.6, 22.54], [1.71, 5.23, 23.78], [5.21, 7.7, 24.16], [5.12, 0.76, 24.1], [3.84, 4.98, 23.5], [4.36, 3.01, 24.03], [-1.78, 7.26, 23.99], [6.44, 3.09, 23.55], [2.04, 3.04, 24.26], [-0.59, 5.42, 24.29], [7.3, 1.16, 24.1], [1.43, 5.35, 42.86], [-0.71, 5.55, 43.44], [4.72, 6.74, 41.47], [2.4, 6.72, 41.35], [1.65, 5.64, 39.43], [2.39, 3.46, 39.48], [-1.4, 4.58, 37.54], [2.4, 6.71, 37.54], [1.66, 5.66, 35.61], [-0.65, 5.63, 35.61], [4.71, 6.74, 33.69], [2.4, 6.71, 33.69], [1.66, 5.66, 31.77], [2.4, 3.47, 31.77], [4.73, 6.75, 29.82], [2.42, 6.74, 29.87], [1.68, 5.65, 28.0], [2.44, 3.47, 27.9], [4.65, 6.72, 25.86], [2.37, 6.65, 26.05], [4.49, 3.18, 42.86], [2.34, 3.39, 43.44], [-1.4, 4.58, 41.47], [5.46, 4.56, 41.35], [4.7, 3.48, 39.43], [5.45, 1.29, 39.48], [1.66, 2.42, 37.54], [5.46, 4.55, 37.54], [4.71, 3.5, 35.61], [2.4, 3.47, 35.61], [-1.4, 4.58, 33.69], [5.46, 4.55, 33.69], [4.71, 3.5, 31.77], [5.46, 1.31, 31.77], [-1.39, 4.59, 29.84], [5.47, 4.57, 29.88], [4.77, 3.55, 27.96], [5.41, 1.31, 27.82], [-1.32, 4.59, 25.96], [5.54, 4.63, 26.09], [-1.62, 7.51, 42.86], [5.4, 7.71, 43.44], [4.72, 0.26, 41.47], [2.4, 0.23, 41.35], [-1.41, 7.81, 39.43], [-0.66, 5.62, 39.48], [4.71, 6.74, 37.54], [2.4, 0.23, 37.54], [-1.4, 7.82, 35.61], [5.46, 7.8, 35.61], [4.71, 0.25, 33.69], [2.4, 0.23, 33.69], [-1.4, 7.82, 31.77], [-0.65, 5.63, 31.77], [4.72, 0.28, 29.81], [2.41, 0.25, 29.86], [-1.43, 7.81, 27.99], [-0.62, 5.65, 27.94], [4.6, 0.12, 25.91], [2.32, 0.17, 26.02], [7.54, 1.02, 42.86], [5.4, 1.23, 43.44], [1.66, 2.42, 41.47], [-0.65, 2.39, 41.35], [7.76, 1.32, 39.43], [5.45, 7.78, 39.48], [4.71, 0.25, 37.54], [-0.65, 2.39, 37.54], [7.77, 1.33, 35.61], [5.46, 1.31, 35.61], [1.66, 2.42, 33.69], [-0.65, 2.39, 33.69], [7.77, 1.33, 31.77], [5.46, 7.8, 31.77], [1.67, 2.43, 29.83], [-0.65, 2.4, 29.87], [7.72, 1.31, 28.02], [5.43, 7.79, 27.87], [1.61, 2.36, 26.03], [-0.67, 2.4, 26.13]], "largest_force_eV_per_A": 0.078}, "run_times": ["structure search with the learned potential PET-MAD and D3 (180 atoms): 255 s on 16 vCPUs (Intel Xeon).", "r²SCAN+rVV10 potentials and edges of a bulk crystal in our DFT code, 2 runs (2 to 40 atoms): 4 to 9 s each on 16 vCPUs (AMD EPYC).", "HSE06 band edges of a bulk crystal in our DFT code (40 atoms): 12 s on 60 vCPUs (AMD EPYC).", "HSE06 band edges of a bulk crystal in our DFT code (2 atoms): 9 s on 16 vCPUs (Intel Xeon).", "r²SCAN+rVV10 relaxation of a slab in our DFT code, 5 runs (80 to 180 atoms): 49 to 191 s each on 16 vCPUs (AMD EPYC).", "r²SCAN+rVV10 single point of a slab in our DFT code, 2 runs (180 atoms): 267 to 273 s each on 60 vCPUs (AMD EPYC).", "r²SCAN+rVV10 single point of a slab in our DFT code, 3 runs (80 to 100 atoms): 64 to 90 s each on 16 vCPUs (AMD EPYC)."]}